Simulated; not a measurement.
{"formula": "Hf4AgN2", "space_group": "Cmcm", "property": "orbital make-up of the electronic states", "method": {"name": "r²SCAN, with Löwdin's projections of the states", "program": "our DFT code", "known_error": "In our tests on 61 crystals, our DFT code and VASP agreed within 0.05 eV on a centre and 1 point on a share nine times in ten, but another choice of orbitals often changes a share by 10 to 60% of itself, and typically moves a centre by 0.1 eV, or by 0.3 for an early metal's d and 0.7 for a metal's p."}, "notes": ["Our DFT code projects the states on free atoms' orbitals, made orthogonal by Löwdin's method, and our own script averages over energy, so counts and shares are approximate.", "A shell's centre is the mean energy of the middle 80% of its filled states, over all its element's atoms, and its marks are the means around their 10% and 90% points. Its count includes its share of the bonds, so a formally empty shell has one too.", "What a shell has below the lowest energy that is counted, as in the 2s bands of N, O and F, is left out, so its count can be short.", "Energies are from the Fermi level, and states are counted down to −12 eV. A shell may have gaps between its marks, so its centre is a mean and needn't be a level. Weight in a distant band can pull a mark far out, and the centre too.", "Densities of states are of both spins, and are converged to about 5%, except beside narrow peaks and in dips. Those at the Fermi level are averaged over about 0.1 eV, so beside a steep edge they take in its tail.", "The rest of the states lies in shells that aren't named, such as most elements' outer s, or in no orbital, as between the atoms. Most metals' empty p shells aren't projected on, so their neighbours' counts and shares take in part of that weight.", "These states are calculated without spin–orbit coupling, which would split Hf 5d."], "structure": {"cell": {"a": 3.303, "b": 11.174, "c": 11.669}, "sites": [["Hf", "4a", 0, 0, 0], ["Hf", "4c", 0, 0.4176, 0.25], ["Hf", "8f", 0, 0.2592, 0.6041], ["Ag", "4c", 0, 0.1134, 0.25], ["N", "8f", 0, 0.3676, 0.0608]], "relaxed_in": "r²SCAN", "starting_structure": "a guess, made by putting other elements into a known structure and scaling its cell"}, "values": {"filled_shells": {"Hf 5d": {"electrons_per_atom": 2.8, "centre_eV": -2.67, "lower_mark_eV": -6.3, "upper_mark_eV": -0.5}, "Ag 4d": {"electrons_per_atom": 9.6, "centre_eV": -5.91, "lower_mark_eV": -6.5, "upper_mark_eV": -5.1}, "N 2p": {"electrons_per_atom": 4.1, "centre_eV": -5.21, "lower_mark_eV": -6.7, "upper_mark_eV": -3.6}}, "states_at_the_fermi_level_per_eV_per_atom": 0.31, "mean_states_per_eV_per_atom_in_ranges_from_the_fermi_level": {"−1.5 to 0 eV": 0.56, "−0.3 to 0 eV": 0.41, "0 to 0.3 eV": 0.27, "0 to 1.5 eV": 0.35}, "shares_at_the_fermi_level_percent": {"Hf 5d": 82, "N 2p": 6, "Ag 4d": 4, "the rest": 8}, "states_at_the_fermi_level_per_eV_per_atom_of_its_element": {"Hf 5d": 0.45, "Ag 4d": 0.081, "N 2p": 0.062}}, "ground_state": {"method": "r²SCAN", "program": "our DFT code", "energy_above_hull_meV_per_atom": 60, "magnetic_order": "none"}, "notes_on_the_results": {"notes": ["Within 1.5 eV of the Fermi level the density of states, per eV and atom and averaged over about 0.1 eV, is highest (0.74) at −1.35 eV. It stays above half of that from −1.98 to −0.08 eV, which reaches beyond those 1.5 eV. Within 1.5 eV of the Fermi level it is lowest (0.25) at +0.35 eV."]}, "run_times": {"this_property": ["Our DFT code, r²SCAN single point with density of states (14 atoms, 363 k-points, 2,646-point k-mesh for the density of states): 1.8 min on 16 vCPUs (Intel Xeon)."]}}